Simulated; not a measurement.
{"formula": "Gd6TeO12", "space_group": "R-3", "property": "magnetic ground state among collinear orders", "method": {"name": "r²SCAN", "program": "dft", "known_error": "On compounds whose moments are Gd's in our tests, it told rightly whether a magnet has a net moment or is an antiferromagnet in 74 of 88, and gave a net moment to 14 of the 68 antiferromagnets. Its competing phases and elements may have used any of our builds. Put on one zero, their energies agreed within 0.13 meV per atom in nine of ten, but about one magnetic run in fifty ended in another state."}, "notes": ["The moments are spins alone, and a site's is that within a sphere whose radius is about 0.4 of its atom's shortest bond.", "The values with spin–orbit coupling rest on a further run, with no atom moved and the spins started along c. All the others leave it out.", "The gap in r²SCAN is typically 20 to 30% too narrow, by our tests."], "caution": "Some of these results are doubtful; see the notes after them.", "structure": {"cell": {"a": 9.925, "c": 9.481}, "sites": [["Gd", "18f", 0.0433, 0.2541, 0.6449], ["Te", "3a", 0, 0, 0], ["O", "18f", 0.0337, 0.2249, 0.4021], ["O", "18f", 0.0414, 0.183, 0.89]], "relaxed_in": "r²SCAN", "starting_structure": "a guess, made by putting other elements into another crystal's structure, and relaxing or resizing it with learned potentials"}, "values": {"magnetic_order": "antiferromagnetic", "kind_of_order_is_decided_in_this_method": true, "net_moment_μB_per_formula_unit": 0.0, "site_moments_μB": {"Gd": [6.83, -6.83]}, "with_spin_orbit": {"sizes_of_spin_moments_μB": {"Gd": 6.8}}, "without_it_on_the_same_k_points": {"sizes_of_spin_moments_μB": {"Gd": 6.83}}, "list_of_orders": [{"order": "the ground state's order (spins opposed in all of the Gd–Gd pairs at 3.61 Å and 3/5 at 3.66 Å)", "energy_meV_per_magnetic_atom": -4.9}, {"order": "spins opposed in 2/3 of the Gd–Gd pairs at 3.61 Å and 2/3 at 3.66 Å", "energy_meV_per_magnetic_atom": -4.7}, {"order": "spins opposed in 2/3 of the Gd–Gd pairs at 3.61 Å and 3/5 at 3.66 Å", "energy_meV_per_magnetic_atom": -4.2}, {"order": "spins opposed in none of the Gd–Gd pairs at 3.61 Å and all at 3.66 Å", "energy_meV_per_magnetic_atom": -4.1}, {"order": "parallel spins", "energy_meV_per_magnetic_atom": 0}]}, "ground_state": {"method": "r²SCAN", "program": "dft", "energy_above_hull_meV_per_atom": 0}, "notes_on_the_results": {"notes": ["By their coarse meshes of k-points, the list's energies can be several meV off.", "Spins are opposed in all of the Gd–Gd pairs at 3.61 Å and in 3/5 at 3.66 Å.", "This is the lowest state found from 14 collinear starts. The list's distances and energies, per Gd, are from rougher runs with fewer k-points, on the structure relaxed from parallel spins. With the full k-points, and relaxed only where that promised a gain, this state lies 4.9 meV per Gd below parallel spins. Relaxing this order promised next to no gain, so its structure is the one to which the parallel start relaxed. The list leaves out further states, from −4.1 up."]}}